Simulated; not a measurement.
{"series": "Thermal ALD on Cu(111) with (CH3)2NNH2", "what_changes": "the metal's precursor", "about": "These values are gathered from the members' own records, and the series may have further members that aren't given here. A pair of members is compared in the methods that have both. The methods disagree on it if two put it in opposite orders, each by more than any stated margin, and it's otherwise too close to tell if one is within that margin. Signs are counted likewise. A percentage is null where the mean size is within the margin. Agreement between methods doesn't show that they're right.", "quantities": [{"quantity": "the lowest temperature at which the film grows, limited or not, in K", "methods_and_checks": ["Our own mean-field simulations of thermal ALD on one face of the film, every 25 °C from 50 to 650 °C, with rate constants from plane-wave DFT: rev-vdW-DF2's structures and vibrations, and each functional's single points. Doses are 10 Pa of the precursor for 2 s and 100 Pa of each co-reactant for 10 s. optB88-vdW is close kin to rev-vdW-DF2, and RPBE has no dispersion, which can give a molecule a false barrier to landing. The model has only the film's own surface and buries free carbon only where a quantity says so, so it can miss the decomposition that ends a real window. It assumes that by-products never return, so that an uphill cycle can run, that a dose of Si or B limits itself, and that just one layer of a compound film can react in a cycle, and mixes freely. It also assumes that H and a co-reactant's own species don't crowd the precursor's, though in DFT's layers they do. Many windows rest on that, so a note gives rev-vdW-DF2's value with shared crowding where it differs. Each cycle has its own list of steps, whose choice can change a carbon-bearing precursor's growth hundreds of times, and decide whether there is any. A full layer can jam, since a step's products need their whole size in it, which can give a false lack of growth. Growth can be very sensitive to those sizes: making one residue 7% smaller cut one cycle's a hundredfold, and giving fragments that differ only in H their own sizes, in place of one, moved some onsets by over 200 K, in several functionals alike. Growth counts as the film's where it's near its composition, the precursor doesn't go on depositing with its residues, and no one foreign solid stays favoured, with over one atom a nm² of its foreign elements on the face, through all the doses (in unlimited growth, the precursor's) of the last cycle, or of most of the last ones where they swing. One usually is after some dose, so a real film may be impure. Growth doesn't count as self-limited where a longer dose of the precursor, or of a co-reactant with Al or Zn, was found to raise the deposit steeply, to several layers. All four functionals put every checked deposition from a halide, a carbonyl or RuO4 too far uphill, by about half of its enthalpy's mean size, so a lack of growth, or etching, may be false even where they agree. This model missed our pass mark against published processes (70% of each outcome right, and temperatures within 50 K, better than guessing their median and 75% in order). So did an earlier version, whose cases guided its changes. It ran at its own doses, on flat faces, and is fitted to no case, but wasn't built blind to any. Growth counted, self-limited or not, at any temperature that the paper tried, unless one foreign solid stayed favoured. The figures are rev-vdW-DF2's. Its new cases are too few for a pass. Of 6 processes that grew the metal, it grew it in 3, but all of those are just old cases with one more dose. In 6 that grew an oxide or a nitride, it grew no metal, but nothing else either. For 7 precursors, its temperatures of decomposition were a mean 219 K from the published ones (42% of the absolute temperature; +162 K with its sign), or 120 K (23%; +40 K) if their carbon can become graphite, against 85 K for guessing their median. Many of the published ones are only upper bounds, and one is disputed. On the old cases, which are no test of the changes, it grew the metal in 19 of the 24 that did (RPBE in 4, and rev-vdW-DF2 in 2 if every adsorbate crowds every other), and wrongly in 3 of the 11 that didn't. It was off by 78 K (16%; +58 K) in 18 lowest reported temperatures of growth, against 47 K for guessing, and by 267 K (50%; +255 K) in 8 of decomposition, or 126 K (24%; +37 K) with graphite, against 86 K. Temperatures outside 50 to 650 °C count as those ends, and without graphite 9 of the 15 precursors didn't decompose below 650 °C. Most of the processes that grew the metal burn the ligands of Ru, Rh or Ir, and none confirms the model's growth from a chloride, or of a silicide or an aluminide. The model also missed our pass mark on published processes for Co, Cu, Ni, Pt, W and four nitrides, with no silicide or aluminide among them. They were listed beforehand, but the model was then changed after runs on closely related cycles, and a few weren't calculated. In rev-vdW-DF2 it grew the metal in 13 of 15 that did (7 if every adsorbate crowds every other, and 4 in RPBE), though two of those were only a Cu precursor's own decomposition. The count stayed at 13 until more of nitrogen's steps were added, which made it 14, but that came after these results had been seen, so the gain is no test. It grew the metal in just 2 of 12 more that had been set aside as poorer tests. It grew a conducting nitride in 2 of 10 that did, and only from 450 °C. Of 28 that gave an oxide, another nitride or nothing, it wrongly grew the conductor in 11 (4 with that crowding), and nothing in 14. With O₂ or O₃ as the only co-reactant, all 12 processes of Co, Cu, Ni and W really gave oxides, but it gave the metal in 7. It was off by a mean 122 K (23% of the absolute temperature; +89 K with its sign) in 11 lowest reported temperatures of growth, most of all on the nitrides, against 79 K for guessing their median. In 11 temperatures of decomposition, many only bounds and none on Cu or Ni, it was off by 264 K (51%; +264 K), or 135 K (26%; +84 K) with graphite, against 66 K. Those figures count as 650 °C the 2 that didn't grow below that, and the 7 that didn't decompose (1 with graphite)."], "members": [{"member": "Cu(P(CH3)3)(acac)", "note": "None up to 923 K in RPBE. With shared crowding, 323 K. The cycles already deposit from 323 K in rev-vdW-DF2 (solid Cu3N), 323 K in r²SCAN+rVV10 (solid Cu3N) and 323 K in optB88-vdW (solid Cu3N), and only the favouring of that solid keeps this from counting. How much of it would form wasn't calculated. The precursor's carbon has no sink in the model's main runs, so any that stays shuts the face, and limits the growth by assumption. A lack of deposition by the precursor alone, or a window's upper end, is therefore no sign that it's stable. In the other limit, if its carbon can also become graphite with no barrier, which may be too easy, the precursor alone first goes on depositing at 50 °C in rev-vdW-DF2. Only bare C atoms and chains become graphite, so any other fragments can jam the face, and delay that by over 100 K. Growth counts as self-limited at 275 and 450 to 625 °C in rev-vdW-DF2; 200, 325 and 375 to 650 °C in r²SCAN+rVV10; 250 and 500 to 600 °C in optB88-vdW, though it's unlimited at a lower temperature. Only thresholds tell the two apart, so it may still rise in step with the dose. At 325 °C in r²SCAN+rVV10 the cycles don't settle, but swing, and their mean is given. Such swings need the model's uniform layer, and may not be real. Near or below the simulated amounts of NH* and N*, DFT's layers rebuild the face or react, so their saturation is unsure, and a real face may go on reacting.", "rev-vdW-DF2": 573.0, "optB88-vdW": 523.0}, {"member": "Cu(P(CH3)3)Cp", "note": "None up to 923 K in RPBE. With shared crowding, 623 K. The cycles already deposit from 598 K in rev-vdW-DF2 (solid C) and 523 K in optB88-vdW (solid Cu3N), and only the favouring of that solid keeps this from counting. How much of it would form wasn't calculated. As the precursor lands, a ligand already lets go of much of its hold on the metal, so its binding includes that, and its first barriers aren't those of the whole molecule. Whether a search finds such a form is partly chance, and can make similar precursors' binding differ by over 2 eV. The precursor's carbon has no sink in the model's main runs, so any that stays shuts the face, and limits the growth by assumption. A lack of deposition by the precursor alone, or a window's upper end, is therefore no sign that it's stable. In the other limit, if its carbon can also become graphite with no barrier, which may be too easy, the precursor alone first goes on depositing at 400 °C in rev-vdW-DF2. Only bare C atoms and chains become graphite, so any other fragments can jam the face, and delay that by over 100 K. Near or below the simulated amounts of N*, DFT's layers rebuild the face or react, so their saturation is unsure, and a real face may go on reacting.", "rev-vdW-DF2": 698.0, "r²SCAN+rVV10": 573.0, "optB88-vdW": 623.0}, {"member": "Cu(acac)2", "note": "None up to 923 K in RPBE. With shared crowding, 598 K. How much of it would form wasn't calculated. At 325 °C rev-vdW-DF2 favours solid C after (CH3)2NNH2, by 0.78 eV an atom. The model keeps such atoms on top, for another dose to remove, so a real film may be less pure, or that solid. As the precursor lands, a ligand already lets go of much of its hold on the metal, so its binding includes that, and its first barriers aren't those of the whole molecule. Whether a search finds such a form is partly chance, and can make similar precursors' binding differ by over 2 eV. The precursor's carbon has no sink in the model's main runs, so any that stays shuts the face, and limits the growth by assumption. A lack of deposition by the precursor alone, or a window's upper end, is therefore no sign that it's stable. In the other limit, if its carbon can also become graphite with no barrier, which may be too easy, the precursor alone first goes on depositing at 450 °C in rev-vdW-DF2. Only bare C atoms and chains become graphite, so any other fragments can jam the face, and delay that by over 100 K. At 325 °C in r²SCAN+rVV10; 275 °C in optB88-vdW the cycles don't settle, but swing, and their mean is given. Such swings need the model's uniform layer, and may not be real. Near or below the simulated amounts of NH* and N*, DFT's layers rebuild the face or react, so their saturation is unsure, and a real face may go on reacting.", "rev-vdW-DF2": 573.0, "optB88-vdW": 623.0}, {"member": "Cu(dmap)2", "note": "None up to 923 K in RPBE. Perhaps lower in rev-vdW-DF2, r²SCAN+rVV10 and optB88-vdW. Published ALD with this precursor runs at 80 to 175 °C, so any deposition by itself there, and the unlimited growth that follows from it, are probably false. As the precursor lands, a ligand already lets go of much of its hold on the metal, so its binding includes that, and its first barriers aren't those of the whole molecule. Whether a search finds such a form is partly chance, and can make similar precursors' binding differ by over 2 eV. The precursor's carbon has no sink in the model's main runs, so any that stays shuts the face, and limits the growth by assumption. A lack of deposition by the precursor alone, or a window's upper end, is therefore no sign that it's stable. In the other limit, if its carbon can also become graphite with no barrier, which may be too easy, the precursor alone first goes on depositing at 50 °C in rev-vdW-DF2. Only bare C atoms and chains become graphite, so any other fragments can jam the face, and delay that by over 100 K. Near or below the simulated amounts of N*, DFT's layers rebuild the face or react, so their saturation is unsure, and a real face may go on reacting.", "rev-vdW-DF2": 323.0, "r²SCAN+rVV10": 323.0, "optB88-vdW": 323.0}, {"member": "Cu(hfac)(cod)", "note": "None up to 923 K in RPBE. Perhaps lower in r²SCAN+rVV10. With shared crowding, 398 K. The cycles already deposit from 323 K in rev-vdW-DF2 (solid Cu3N) and 323 K in optB88-vdW (solid Cu3N), and only the favouring of that solid keeps this from counting. How much of it would form wasn't calculated. As the precursor lands, a ligand already lets go of much of its hold on the metal, so its binding includes that, and its first barriers aren't those of the whole molecule. Whether a search finds such a form is partly chance, and can make similar precursors' binding differ by over 2 eV. The precursor's carbon has no sink in the model's main runs, so any that stays shuts the face, and limits the growth by assumption. A lack of deposition by the precursor alone, or a window's upper end, is therefore no sign that it's stable. In the other limit, if its carbon can also become graphite with no barrier, which may be too easy, the precursor alone first goes on depositing at 50 °C in rev-vdW-DF2. Only bare C atoms and chains become graphite, so any other fragments can jam the face, and delay that by over 100 K. Growth counts as self-limited at 175 to 275 and 375 to 650 °C in rev-vdW-DF2; 150 to 200 and 400 to 650 °C in r²SCAN+rVV10; 350 to 650 °C in optB88-vdW, though it's unlimited at a lower temperature. Only thresholds tell the two apart, so it may still rise in step with the dose. Near or below the simulated amounts of NH* and N*, DFT's layers rebuild the face or react, so their saturation is unsure, and a real face may go on reacting.", "rev-vdW-DF2": 748.0, "r²SCAN+rVV10": 323.0, "optB88-vdW": 623.0}, {"member": "Cu(hfac)(vtms)", "note": "None up to 923 K in RPBE. How much of it would form wasn't calculated. The precursor's carbon has no sink in the model's main runs, so any that stays shuts the face, and limits the growth by assumption. A lack of deposition by the precursor alone, or a window's upper end, is therefore no sign that it's stable. In the other limit, if its carbon can also become graphite with no barrier, which may be too easy, the precursor alone still stops up to 650 °C in rev-vdW-DF2. Other residues, or fragments that don't reach bare C, can still shut the face, so that is no sign of stability either. Near or below the simulated amounts of NH* and N*, DFT's layers rebuild the face or react, so their saturation is unsure, and a real face may go on reacting.", "rev-vdW-DF2": 748.0, "optB88-vdW": 623.0}, {"member": "Cu(hfac)2", "note": "None up to 923 K in RPBE. With shared crowding, none. How much of it would form wasn't calculated. As the precursor lands, a ligand already lets go of much of its hold on the metal, so its binding includes that, and its first barriers aren't those of the whole molecule. Whether a search finds such a form is partly chance, and can make similar precursors' binding differ by over 2 eV. The precursor's carbon has no sink in the model's main runs, so any that stays shuts the face, and limits the growth by assumption. A lack of deposition by the precursor alone, or a window's upper end, is therefore no sign that it's stable. In the other limit, if its carbon can also become graphite with no barrier, which may be too easy, the precursor alone still stops up to 650 °C in rev-vdW-DF2. Other residues, or fragments that don't reach bare C, can still shut the face, so that is no sign of stability either. At 200 to 250 °C in r²SCAN+rVV10 the cycles don't settle, but swing, and their mean is given. Such swings need the model's uniform layer, and may not be real. Near or below the simulated amounts of NH* and N*, DFT's layers rebuild the face or react, so their saturation is unsure, and a real face may go on reacting.", "rev-vdW-DF2": 748.0, "optB88-vdW": 623.0}, {"member": "[Cu(Me-amd)]2", "note": "How much of it would form wasn't calculated. As the precursor lands, a ligand already lets go of much of its hold on the metal, so its binding includes that, and its first barriers aren't those of the whole molecule. Whether a search finds such a form is partly chance, and can make similar precursors' binding differ by over 2 eV. The precursor's carbon has no sink in the model's main runs, so any that stays shuts the face, and limits the growth by assumption. A lack of deposition by the precursor alone, or a window's upper end, is therefore no sign that it's stable. In the other limit, if its carbon can also become graphite with no barrier, which may be too easy, the precursor alone first goes on depositing at 125 °C in rev-vdW-DF2. Only bare C atoms and chains become graphite, so any other fragments can jam the face, and delay that by over 100 K. Growth counts as self-limited at 100 °C in rev-vdW-DF2; 125 °C in optB88-vdW, though it's unlimited at a lower temperature. Only thresholds tell the two apart, so it may still rise in step with the dose. Near or below the simulated amounts of NH* and N*, DFT's layers rebuild the face or react, so their saturation is unsure, and a real face may go on reacting.", "rev-vdW-DF2": 523.0, "r²SCAN+rVV10": 348.0, "optB88-vdW": 573.0, "RPBE": 698.0}, {"member": "[Cu(iPr-amd)]2", "note": "None up to 923 K in RPBE. With shared crowding, 398 K. The cycles already deposit from 323 K in rev-vdW-DF2 (solid Cu3N), 323 K in r²SCAN+rVV10 (solid Cu3N), 323 K in optB88-vdW (solid Cu3N) and 923 K in RPBE (solid C), and only the favouring of that solid keeps this from counting. How much of it would form wasn't calculated. As the precursor lands, a ligand already lets go of much of its hold on the metal, so its binding includes that, and its first barriers aren't those of the whole molecule. Whether a search finds such a form is partly chance, and can make similar precursors' binding differ by over 2 eV. The precursor's carbon has no sink in the model's main runs, so any that stays shuts the face, and limits the growth by assumption. A lack of deposition by the precursor alone, or a window's upper end, is therefore no sign that it's stable. In the other limit, if its carbon can also become graphite with no barrier, which may be too easy, the precursor alone first goes on depositing at 50 °C in rev-vdW-DF2. Only bare C atoms and chains become graphite, so any other fragments can jam the face, and delay that by over 100 K. Growth counts as self-limited at 100 °C in rev-vdW-DF2, though it's unlimited at a lower temperature. Only thresholds tell the two apart, so it may still rise in step with the dose. Near or below the simulated amounts of NH* and N*, DFT's layers rebuild the face or react, so their saturation is unsure, and a real face may go on reacting.", "rev-vdW-DF2": 498.0, "r²SCAN+rVV10": 398.0, "optB88-vdW": 448.0}, {"member": "[CuCl]3", "note": "None up to 923 K in RPBE. With shared crowding, 748 K. For this halide the functionals may err downhill. rev-vdW-DF2's enthalpy of 1/4 [CuCl]4(g) → Cu(s) + 1/2 Cl2(g) at 25 °C is 0.72 eV, 28% under ωB97M-V's 1.00 (which uses the metal's measured sublimation), and optB88-vdW's is near it. So their growth, above all by the precursor alone, may be false or begin too cold. In rev-vdW-DF2 CuCl's dose is over 10,000 times its vapour pressure at 50 °C, so it would probably just condense there. The model doesn't let it, so any growth there may be false.", "rev-vdW-DF2": 723.0, "r²SCAN+rVV10": 623.0, "optB88-vdW": 623.0}, {"member": "[CuI]3", "note": "For this halide the functionals may err downhill. rev-vdW-DF2's enthalpy of 1/4 [CuI]4(g) → Cu(s) + 1/2 I2(g) at 25 °C is 0.16 eV, 62% under ωB97M-V's 0.42 (which uses the metal's measured sublimation), and optB88-vdW's is near it. So their growth, above all by the precursor alone, may be false or begin too cold. In rev-vdW-DF2 CuI's dose is over 10,000 times its vapour pressure at 50 to 175 °C, so it would probably just condense there. The model doesn't let it, so any growth there may be false.", "rev-vdW-DF2": 573.0, "r²SCAN+rVV10": 648.0, "optB88-vdW": 573.0, "RPBE": 548.0}]}, {"quantity": "the lowest temperature at which the precursor by itself goes on depositing its metal, or a carbide, nitride, oxide or phosphide of it, in K", "methods_and_checks": ["Our own mean-field simulations of thermal ALD on one face of the film, every 25 °C from 50 to 650 °C, with rate constants from plane-wave DFT: rev-vdW-DF2's structures and vibrations, and each functional's single points. Doses are 10 Pa of the precursor for 2 s and 100 Pa of each co-reactant for 10 s. optB88-vdW is close kin to rev-vdW-DF2, and RPBE has no dispersion, which can give a molecule a false barrier to landing. The model has only the film's own surface and buries free carbon only where a quantity says so, so it can miss the decomposition that ends a real window. It assumes that by-products never return, so that an uphill cycle can run, that a dose of Si or B limits itself, and that just one layer of a compound film can react in a cycle, and mixes freely. It also assumes that H and a co-reactant's own species don't crowd the precursor's, though in DFT's layers they do. Many windows rest on that, so a note gives rev-vdW-DF2's value with shared crowding where it differs. Each cycle has its own list of steps, whose choice can change a carbon-bearing precursor's growth hundreds of times, and decide whether there is any. A full layer can jam, since a step's products need their whole size in it, which can give a false lack of growth. Growth can be very sensitive to those sizes: making one residue 7% smaller cut one cycle's a hundredfold, and giving fragments that differ only in H their own sizes, in place of one, moved some onsets by over 200 K, in several functionals alike. Growth counts as the film's where it's near its composition, the precursor doesn't go on depositing with its residues, and no one foreign solid stays favoured, with over one atom a nm² of its foreign elements on the face, through all the doses (in unlimited growth, the precursor's) of the last cycle, or of most of the last ones where they swing. One usually is after some dose, so a real film may be impure. Growth doesn't count as self-limited where a longer dose of the precursor, or of a co-reactant with Al or Zn, was found to raise the deposit steeply, to several layers. All four functionals put every checked deposition from a halide, a carbonyl or RuO4 too far uphill, by about half of its enthalpy's mean size, so a lack of growth, or etching, may be false even where they agree. This model missed our pass mark against published processes (70% of each outcome right, and temperatures within 50 K, better than guessing their median and 75% in order). So did an earlier version, whose cases guided its changes. It ran at its own doses, on flat faces, and is fitted to no case, but wasn't built blind to any. Growth counted, self-limited or not, at any temperature that the paper tried, unless one foreign solid stayed favoured. The figures are rev-vdW-DF2's. Its new cases are too few for a pass. Of 6 processes that grew the metal, it grew it in 3, but all of those are just old cases with one more dose. In 6 that grew an oxide or a nitride, it grew no metal, but nothing else either. For 7 precursors, its temperatures of decomposition were a mean 219 K from the published ones (42% of the absolute temperature; +162 K with its sign), or 120 K (23%; +40 K) if their carbon can become graphite, against 85 K for guessing their median. Many of the published ones are only upper bounds, and one is disputed. On the old cases, which are no test of the changes, it grew the metal in 19 of the 24 that did (RPBE in 4, and rev-vdW-DF2 in 2 if every adsorbate crowds every other), and wrongly in 3 of the 11 that didn't. It was off by 78 K (16%; +58 K) in 18 lowest reported temperatures of growth, against 47 K for guessing, and by 267 K (50%; +255 K) in 8 of decomposition, or 126 K (24%; +37 K) with graphite, against 86 K. Temperatures outside 50 to 650 °C count as those ends, and without graphite 9 of the 15 precursors didn't decompose below 650 °C. Most of the processes that grew the metal burn the ligands of Ru, Rh or Ir, and none confirms the model's growth from a chloride, or of a silicide or an aluminide. The model also missed our pass mark on published processes for Co, Cu, Ni, Pt, W and four nitrides, with no silicide or aluminide among them. They were listed beforehand, but the model was then changed after runs on closely related cycles, and a few weren't calculated. In rev-vdW-DF2 it grew the metal in 13 of 15 that did (7 if every adsorbate crowds every other, and 4 in RPBE), though two of those were only a Cu precursor's own decomposition. The count stayed at 13 until more of nitrogen's steps were added, which made it 14, but that came after these results had been seen, so the gain is no test. It grew the metal in just 2 of 12 more that had been set aside as poorer tests. It grew a conducting nitride in 2 of 10 that did, and only from 450 °C. Of 28 that gave an oxide, another nitride or nothing, it wrongly grew the conductor in 11 (4 with that crowding), and nothing in 14. With O₂ or O₃ as the only co-reactant, all 12 processes of Co, Cu, Ni and W really gave oxides, but it gave the metal in 7. It was off by a mean 122 K (23% of the absolute temperature; +89 K with its sign) in 11 lowest reported temperatures of growth, most of all on the nitrides, against 79 K for guessing their median. In 11 temperatures of decomposition, many only bounds and none on Cu or Ni, it was off by 264 K (51%; +264 K), or 135 K (26%; +84 K) with graphite, against 66 K. Those figures count as 650 °C the 2 that didn't grow below that, and the 7 that didn't decompose (1 with graphite)."], "members": [{"member": "Cu(P(CH3)3)(acac)", "note": "No temperature can be given in RPBE. Perhaps lower in rev-vdW-DF2, r²SCAN+rVV10 and optB88-vdW. The precursor's carbon has no sink in the model's main runs, so any that stays shuts the face, and limits the growth by assumption. A lack of deposition by the precursor alone, or a window's upper end, is therefore no sign that it's stable. In the other limit, if its carbon can also become graphite with no barrier, which may be too easy, the precursor alone first goes on depositing at 50 °C in rev-vdW-DF2. Only bare C atoms and chains become graphite, so any other fragments can jam the face, and delay that by over 100 K.", "rev-vdW-DF2": 323.0, "r²SCAN+rVV10": 323.0, "optB88-vdW": 323.0}, {"member": "Cu(P(CH3)3)Cp", "note": "No temperature can be given in rev-vdW-DF2, r²SCAN+rVV10, optB88-vdW and RPBE. As the precursor lands, a ligand already lets go of much of its hold on the metal, so its binding includes that, and its first barriers aren't those of the whole molecule. Whether a search finds such a form is partly chance, and can make similar precursors' binding differ by over 2 eV. The precursor's carbon has no sink in the model's main runs, so any that stays shuts the face, and limits the growth by assumption. A lack of deposition by the precursor alone, or a window's upper end, is therefore no sign that it's stable. In the other limit, if its carbon can also become graphite with no barrier, which may be too easy, the precursor alone first goes on depositing at 400 °C in rev-vdW-DF2. Only bare C atoms and chains become graphite, so any other fragments can jam the face, and delay that by over 100 K."}, {"member": "Cu(acac)2", "note": "No temperature can be given in RPBE. With shared crowding, none. As the precursor lands, a ligand already lets go of much of its hold on the metal, so its binding includes that, and its first barriers aren't those of the whole molecule. Whether a search finds such a form is partly chance, and can make similar precursors' binding differ by over 2 eV. The precursor's carbon has no sink in the model's main runs, so any that stays shuts the face, and limits the growth by assumption. A lack of deposition by the precursor alone, or a window's upper end, is therefore no sign that it's stable. In the other limit, if its carbon can also become graphite with no barrier, which may be too easy, the precursor alone first goes on depositing at 450 °C in rev-vdW-DF2. Only bare C atoms and chains become graphite, so any other fragments can jam the face, and delay that by over 100 K.", "rev-vdW-DF2": 923.0, "r²SCAN+rVV10": 923.0, "optB88-vdW": 923.0}, {"member": "Cu(dmap)2", "note": "No temperature can be given in RPBE. Perhaps lower in rev-vdW-DF2, r²SCAN+rVV10 and optB88-vdW. Published ALD with this precursor runs at 80 to 175 °C, so any deposition by itself there, and the unlimited growth that follows from it, are probably false. As the precursor lands, a ligand already lets go of much of its hold on the metal, so its binding includes that, and its first barriers aren't those of the whole molecule. Whether a search finds such a form is partly chance, and can make similar precursors' binding differ by over 2 eV. The precursor's carbon has no sink in the model's main runs, so any that stays shuts the face, and limits the growth by assumption. A lack of deposition by the precursor alone, or a window's upper end, is therefore no sign that it's stable. In the other limit, if its carbon can also become graphite with no barrier, which may be too easy, the precursor alone first goes on depositing at 50 °C in rev-vdW-DF2. Only bare C atoms and chains become graphite, so any other fragments can jam the face, and delay that by over 100 K. Near or below the simulated amounts of N*, DFT's layers rebuild the face or react, so their saturation is unsure, and a real face may go on reacting.", "rev-vdW-DF2": 323.0, "r²SCAN+rVV10": 323.0, "optB88-vdW": 323.0}, {"member": "Cu(hfac)(cod)", "note": "No temperature can be given in RPBE. Perhaps lower in rev-vdW-DF2, r²SCAN+rVV10 and optB88-vdW. As the precursor lands, a ligand already lets go of much of its hold on the metal, so its binding includes that, and its first barriers aren't those of the whole molecule. Whether a search finds such a form is partly chance, and can make similar precursors' binding differ by over 2 eV. The precursor's carbon has no sink in the model's main runs, so any that stays shuts the face, and limits the growth by assumption. A lack of deposition by the precursor alone, or a window's upper end, is therefore no sign that it's stable. In the other limit, if its carbon can also become graphite with no barrier, which may be too easy, the precursor alone first goes on depositing at 50 °C in rev-vdW-DF2. Only bare C atoms and chains become graphite, so any other fragments can jam the face, and delay that by over 100 K.", "rev-vdW-DF2": 323.0, "r²SCAN+rVV10": 323.0, "optB88-vdW": 323.0}, {"member": "Cu(hfac)(vtms)", "note": "No temperature can be given in rev-vdW-DF2, r²SCAN+rVV10, optB88-vdW and RPBE. The precursor's carbon has no sink in the model's main runs, so any that stays shuts the face, and limits the growth by assumption. A lack of deposition by the precursor alone, or a window's upper end, is therefore no sign that it's stable. In the other limit, if its carbon can also become graphite with no barrier, which may be too easy, the precursor alone still stops up to 650 °C in rev-vdW-DF2. Other residues, or fragments that don't reach bare C, can still shut the face, so that is no sign of stability either."}, {"member": "Cu(hfac)2", "note": "No temperature can be given in rev-vdW-DF2, r²SCAN+rVV10, optB88-vdW and RPBE. As the precursor lands, a ligand already lets go of much of its hold on the metal, so its binding includes that, and its first barriers aren't those of the whole molecule. Whether a search finds such a form is partly chance, and can make similar precursors' binding differ by over 2 eV. The precursor's carbon has no sink in the model's main runs, so any that stays shuts the face, and limits the growth by assumption. A lack of deposition by the precursor alone, or a window's upper end, is therefore no sign that it's stable. In the other limit, if its carbon can also become graphite with no barrier, which may be too easy, the precursor alone still stops up to 650 °C in rev-vdW-DF2. Other residues, or fragments that don't reach bare C, can still shut the face, so that is no sign of stability either."}, {"member": "[Cu(Me-amd)]2", "note": "As the precursor lands, a ligand already lets go of much of its hold on the metal, so its binding includes that, and its first barriers aren't those of the whole molecule. Whether a search finds such a form is partly chance, and can make similar precursors' binding differ by over 2 eV. The precursor's carbon has no sink in the model's main runs, so any that stays shuts the face, and limits the growth by assumption. A lack of deposition by the precursor alone, or a window's upper end, is therefore no sign that it's stable. In the other limit, if its carbon can also become graphite with no barrier, which may be too easy, the precursor alone first goes on depositing at 125 °C in rev-vdW-DF2. Only bare C atoms and chains become graphite, so any other fragments can jam the face, and delay that by over 100 K. Near or below the simulated amounts of NH* and N*, DFT's layers rebuild the face or react, so their saturation is unsure, and a real face may go on reacting.", "rev-vdW-DF2": 398.0, "r²SCAN+rVV10": 348.0, "optB88-vdW": 398.0, "RPBE": 698.0}, {"member": "[Cu(iPr-amd)]2", "note": "No temperature can be given in RPBE. Perhaps lower in rev-vdW-DF2, r²SCAN+rVV10 and optB88-vdW. As the precursor lands, a ligand already lets go of much of its hold on the metal, so its binding includes that, and its first barriers aren't those of the whole molecule. Whether a search finds such a form is partly chance, and can make similar precursors' binding differ by over 2 eV. The precursor's carbon has no sink in the model's main runs, so any that stays shuts the face, and limits the growth by assumption. A lack of deposition by the precursor alone, or a window's upper end, is therefore no sign that it's stable. In the other limit, if its carbon can also become graphite with no barrier, which may be too easy, the precursor alone first goes on depositing at 50 °C in rev-vdW-DF2. Only bare C atoms and chains become graphite, so any other fragments can jam the face, and delay that by over 100 K. Near or below the simulated amounts of NH* and N*, DFT's layers rebuild the face or react, so their saturation is unsure, and a real face may go on reacting.", "rev-vdW-DF2": 323.0, "r²SCAN+rVV10": 323.0, "optB88-vdW": 323.0}, {"member": "[CuCl]3", "note": "None up to 923 K in RPBE. For this halide the functionals may err downhill. rev-vdW-DF2's enthalpy of 1/4 [CuCl]4(g) → Cu(s) + 1/2 Cl2(g) at 25 °C is 0.72 eV, 28% under ωB97M-V's 1.00 (which uses the metal's measured sublimation), and optB88-vdW's is near it. So their growth, above all by the precursor alone, may be false or begin too cold. In rev-vdW-DF2 CuCl's dose is over 10,000 times its vapour pressure at 50 °C, so it would probably just condense there. The model doesn't let it, so any growth there may be false.", "rev-vdW-DF2": 773.0, "r²SCAN+rVV10": 798.0, "optB88-vdW": 798.0}, {"member": "[CuI]3", "note": "For this halide the functionals may err downhill. rev-vdW-DF2's enthalpy of 1/4 [CuI]4(g) → Cu(s) + 1/2 I2(g) at 25 °C is 0.16 eV, 62% under ωB97M-V's 0.42 (which uses the metal's measured sublimation), and optB88-vdW's is near it. So their growth, above all by the precursor alone, may be false or begin too cold. In rev-vdW-DF2 CuI's dose is over 10,000 times its vapour pressure at 50 to 175 °C, so it would probably just condense there. The model doesn't let it, so any growth there may be false.", "rev-vdW-DF2": 598.0, "optB88-vdW": 598.0, "RPBE": 548.0}]}, {"quantity": "the lowest temperature at which one dose of the precursor by itself leaves a C atom a nm² in broken ligands, in K", "methods_and_checks": ["Our own mean-field simulations of thermal ALD on one face of the film, every 25 °C from 50 to 650 °C, with rate constants from plane-wave DFT: rev-vdW-DF2's structures and vibrations, and each functional's single points. Doses are 10 Pa of the precursor for 2 s and 100 Pa of each co-reactant for 10 s. optB88-vdW is close kin to rev-vdW-DF2, and RPBE has no dispersion, which can give a molecule a false barrier to landing. The model has only the film's own surface and buries free carbon only where a quantity says so, so it can miss the decomposition that ends a real window. It assumes that by-products never return, so that an uphill cycle can run, that a dose of Si or B limits itself, and that just one layer of a compound film can react in a cycle, and mixes freely. It also assumes that H and a co-reactant's own species don't crowd the precursor's, though in DFT's layers they do. Many windows rest on that, so a note gives rev-vdW-DF2's value with shared crowding where it differs. Each cycle has its own list of steps, whose choice can change a carbon-bearing precursor's growth hundreds of times, and decide whether there is any. A full layer can jam, since a step's products need their whole size in it, which can give a false lack of growth. Growth can be very sensitive to those sizes: making one residue 7% smaller cut one cycle's a hundredfold, and giving fragments that differ only in H their own sizes, in place of one, moved some onsets by over 200 K, in several functionals alike. Growth counts as the film's where it's near its composition, the precursor doesn't go on depositing with its residues, and no one foreign solid stays favoured, with over one atom a nm² of its foreign elements on the face, through all the doses (in unlimited growth, the precursor's) of the last cycle, or of most of the last ones where they swing. One usually is after some dose, so a real film may be impure. Growth doesn't count as self-limited where a longer dose of the precursor, or of a co-reactant with Al or Zn, was found to raise the deposit steeply, to several layers. All four functionals put every checked deposition from a halide, a carbonyl or RuO4 too far uphill, by about half of its enthalpy's mean size, so a lack of growth, or etching, may be false even where they agree. This model missed our pass mark against published processes (70% of each outcome right, and temperatures within 50 K, better than guessing their median and 75% in order). So did an earlier version, whose cases guided its changes. It ran at its own doses, on flat faces, and is fitted to no case, but wasn't built blind to any. Growth counted, self-limited or not, at any temperature that the paper tried, unless one foreign solid stayed favoured. The figures are rev-vdW-DF2's. Its new cases are too few for a pass. Of 6 processes that grew the metal, it grew it in 3, but all of those are just old cases with one more dose. In 6 that grew an oxide or a nitride, it grew no metal, but nothing else either. For 7 precursors, its temperatures of decomposition were a mean 219 K from the published ones (42% of the absolute temperature; +162 K with its sign), or 120 K (23%; +40 K) if their carbon can become graphite, against 85 K for guessing their median. Many of the published ones are only upper bounds, and one is disputed. On the old cases, which are no test of the changes, it grew the metal in 19 of the 24 that did (RPBE in 4, and rev-vdW-DF2 in 2 if every adsorbate crowds every other), and wrongly in 3 of the 11 that didn't. It was off by 78 K (16%; +58 K) in 18 lowest reported temperatures of growth, against 47 K for guessing, and by 267 K (50%; +255 K) in 8 of decomposition, or 126 K (24%; +37 K) with graphite, against 86 K. Temperatures outside 50 to 650 °C count as those ends, and without graphite 9 of the 15 precursors didn't decompose below 650 °C. Most of the processes that grew the metal burn the ligands of Ru, Rh or Ir, and none confirms the model's growth from a chloride, or of a silicide or an aluminide. The model also missed our pass mark on published processes for Co, Cu, Ni, Pt, W and four nitrides, with no silicide or aluminide among them. They were listed beforehand, but the model was then changed after runs on closely related cycles, and a few weren't calculated. In rev-vdW-DF2 it grew the metal in 13 of 15 that did (7 if every adsorbate crowds every other, and 4 in RPBE), though two of those were only a Cu precursor's own decomposition. The count stayed at 13 until more of nitrogen's steps were added, which made it 14, but that came after these results had been seen, so the gain is no test. It grew the metal in just 2 of 12 more that had been set aside as poorer tests. It grew a conducting nitride in 2 of 10 that did, and only from 450 °C. Of 28 that gave an oxide, another nitride or nothing, it wrongly grew the conductor in 11 (4 with that crowding), and nothing in 14. With O₂ or O₃ as the only co-reactant, all 12 processes of Co, Cu, Ni and W really gave oxides, but it gave the metal in 7. It was off by a mean 122 K (23% of the absolute temperature; +89 K with its sign) in 11 lowest reported temperatures of growth, most of all on the nitrides, against 79 K for guessing their median. In 11 temperatures of decomposition, many only bounds and none on Cu or Ni, it was off by 264 K (51%; +264 K), or 135 K (26%; +84 K) with graphite, against 66 K. Those figures count as 650 °C the 2 that didn't grow below that, and the 7 that didn't decompose (1 with graphite)."], "members": [{"member": "Cu(P(CH3)3)(acac)", "note": "None up to 923 K in RPBE. Perhaps lower in r²SCAN+rVV10. The precursor's carbon has no sink in the model's main runs, so any that stays shuts the face, and limits the growth by assumption. A lack of deposition by the precursor alone, or a window's upper end, is therefore no sign that it's stable. In the other limit, if its carbon can also become graphite with no barrier, which may be too easy, the precursor alone first goes on depositing at 50 °C in rev-vdW-DF2. Only bare C atoms and chains become graphite, so any other fragments can jam the face, and delay that by over 100 K.", "rev-vdW-DF2": 398.0, "r²SCAN+rVV10": 323.0, "optB88-vdW": 448.0}, {"member": "Cu(P(CH3)3)Cp", "note": "None up to 923 K in RPBE. With shared crowding, 623 K. As the precursor lands, a ligand already lets go of much of its hold on the metal, so its binding includes that, and its first barriers aren't those of the whole molecule. Whether a search finds such a form is partly chance, and can make similar precursors' binding differ by over 2 eV. The precursor's carbon has no sink in the model's main runs, so any that stays shuts the face, and limits the growth by assumption. A lack of deposition by the precursor alone, or a window's upper end, is therefore no sign that it's stable. In the other limit, if its carbon can also become graphite with no barrier, which may be too easy, the precursor alone first goes on depositing at 400 °C in rev-vdW-DF2. Only bare C atoms and chains become graphite, so any other fragments can jam the face, and delay that by over 100 K.", "rev-vdW-DF2": 598.0, "r²SCAN+rVV10": 598.0, "optB88-vdW": 623.0}, {"member": "Cu(acac)2", "note": "None up to 923 K in RPBE. Perhaps lower in r²SCAN+rVV10. As the precursor lands, a ligand already lets go of much of its hold on the metal, so its binding includes that, and its first barriers aren't those of the whole molecule. Whether a search finds such a form is partly chance, and can make similar precursors' binding differ by over 2 eV. The precursor's carbon has no sink in the model's main runs, so any that stays shuts the face, and limits the growth by assumption. A lack of deposition by the precursor alone, or a window's upper end, is therefore no sign that it's stable. In the other limit, if its carbon can also become graphite with no barrier, which may be too easy, the precursor alone first goes on depositing at 450 °C in rev-vdW-DF2. Only bare C atoms and chains become graphite, so any other fragments can jam the face, and delay that by over 100 K.", "rev-vdW-DF2": 398.0, "r²SCAN+rVV10": 323.0, "optB88-vdW": 448.0}, {"member": "Cu(dmap)2", "note": "None up to 923 K in rev-vdW-DF2, optB88-vdW and RPBE. Published ALD with this precursor runs at 80 to 175 °C, so any deposition by itself there, and the unlimited growth that follows from it, are probably false. As the precursor lands, a ligand already lets go of much of its hold on the metal, so its binding includes that, and its first barriers aren't those of the whole molecule. Whether a search finds such a form is partly chance, and can make similar precursors' binding differ by over 2 eV. The precursor's carbon has no sink in the model's main runs, so any that stays shuts the face, and limits the growth by assumption. A lack of deposition by the precursor alone, or a window's upper end, is therefore no sign that it's stable. In the other limit, if its carbon can also become graphite with no barrier, which may be too easy, the precursor alone first goes on depositing at 50 °C in rev-vdW-DF2. Only bare C atoms and chains become graphite, so any other fragments can jam the face, and delay that by over 100 K. Near or below the simulated amounts of N*, DFT's layers rebuild the face or react, so their saturation is unsure, and a real face may go on reacting.", "r²SCAN+rVV10": 698.0}, {"member": "Cu(hfac)(cod)", "note": "None up to 923 K in RPBE. As the precursor lands, a ligand already lets go of much of its hold on the metal, so its binding includes that, and its first barriers aren't those of the whole molecule. Whether a search finds such a form is partly chance, and can make similar precursors' binding differ by over 2 eV. The precursor's carbon has no sink in the model's main runs, so any that stays shuts the face, and limits the growth by assumption. A lack of deposition by the precursor alone, or a window's upper end, is therefore no sign that it's stable. In the other limit, if its carbon can also become graphite with no barrier, which may be too easy, the precursor alone first goes on depositing at 50 °C in rev-vdW-DF2. Only bare C atoms and chains become graphite, so any other fragments can jam the face, and delay that by over 100 K.", "r²SCAN+rVV10": 348.0, "optB88-vdW": 398.0}, {"member": "Cu(hfac)(vtms)", "note": "None up to 923 K in RPBE. The precursor's carbon has no sink in the model's main runs, so any that stays shuts the face, and limits the growth by assumption. A lack of deposition by the precursor alone, or a window's upper end, is therefore no sign that it's stable. In the other limit, if its carbon can also become graphite with no barrier, which may be too easy, the precursor alone still stops up to 650 °C in rev-vdW-DF2. Other residues, or fragments that don't reach bare C, can still shut the face, so that is no sign of stability either.", "r²SCAN+rVV10": 348.0, "optB88-vdW": 398.0}, {"member": "Cu(hfac)2", "note": "None up to 923 K in RPBE. As the precursor lands, a ligand already lets go of much of its hold on the metal, so its binding includes that, and its first barriers aren't those of the whole molecule. Whether a search finds such a form is partly chance, and can make similar precursors' binding differ by over 2 eV. The precursor's carbon has no sink in the model's main runs, so any that stays shuts the face, and limits the growth by assumption. A lack of deposition by the precursor alone, or a window's upper end, is therefore no sign that it's stable. In the other limit, if its carbon can also become graphite with no barrier, which may be too easy, the precursor alone still stops up to 650 °C in rev-vdW-DF2. Other residues, or fragments that don't reach bare C, can still shut the face, so that is no sign of stability either.", "optB88-vdW": 398.0}, {"member": "[Cu(Me-amd)]2", "note": "None up to 923 K in RPBE. As the precursor lands, a ligand already lets go of much of its hold on the metal, so its binding includes that, and its first barriers aren't those of the whole molecule. Whether a search finds such a form is partly chance, and can make similar precursors' binding differ by over 2 eV. The precursor's carbon has no sink in the model's main runs, so any that stays shuts the face, and limits the growth by assumption. A lack of deposition by the precursor alone, or a window's upper end, is therefore no sign that it's stable. In the other limit, if its carbon can also become graphite with no barrier, which may be too easy, the precursor alone first goes on depositing at 125 °C in rev-vdW-DF2. Only bare C atoms and chains become graphite, so any other fragments can jam the face, and delay that by over 100 K. Near or below the simulated amounts of NH* and N*, DFT's layers rebuild the face or react, so their saturation is unsure, and a real face may go on reacting.", "rev-vdW-DF2": 398.0, "r²SCAN+rVV10": 423.0, "optB88-vdW": 698.0}, {"member": "[Cu(iPr-amd)]2", "note": "Perhaps lower in rev-vdW-DF2 and r²SCAN+rVV10. As the precursor lands, a ligand already lets go of much of its hold on the metal, so its binding includes that, and its first barriers aren't those of the whole molecule. Whether a search finds such a form is partly chance, and can make similar precursors' binding differ by over 2 eV. The precursor's carbon has no sink in the model's main runs, so any that stays shuts the face, and limits the growth by assumption. A lack of deposition by the precursor alone, or a window's upper end, is therefore no sign that it's stable. In the other limit, if its carbon can also become graphite with no barrier, which may be too easy, the precursor alone first goes on depositing at 50 °C in rev-vdW-DF2. Only bare C atoms and chains become graphite, so any other fragments can jam the face, and delay that by over 100 K. Near or below the simulated amounts of NH* and N*, DFT's layers rebuild the face or react, so their saturation is unsure, and a real face may go on reacting.", "rev-vdW-DF2": 323.0, "r²SCAN+rVV10": 323.0, "optB88-vdW": 348.0, "RPBE": 723.0}]}, {"quantity": "the lowest temperature at which the precursor by itself goes on depositing if its carbon can also become graphite with no barrier, in K", "methods_and_checks": ["Our own mean-field simulations of thermal ALD on one face of the film, every 25 °C from 50 to 650 °C, with rate constants from plane-wave DFT: rev-vdW-DF2's structures and vibrations, and each functional's single points. Doses are 10 Pa of the precursor for 2 s and 100 Pa of each co-reactant for 10 s. optB88-vdW is close kin to rev-vdW-DF2, and RPBE has no dispersion, which can give a molecule a false barrier to landing. The model has only the film's own surface and buries free carbon only where a quantity says so, so it can miss the decomposition that ends a real window. It assumes that by-products never return, so that an uphill cycle can run, that a dose of Si or B limits itself, and that just one layer of a compound film can react in a cycle, and mixes freely. It also assumes that H and a co-reactant's own species don't crowd the precursor's, though in DFT's layers they do. Many windows rest on that, so a note gives rev-vdW-DF2's value with shared crowding where it differs. Each cycle has its own list of steps, whose choice can change a carbon-bearing precursor's growth hundreds of times, and decide whether there is any. A full layer can jam, since a step's products need their whole size in it, which can give a false lack of growth. Growth can be very sensitive to those sizes: making one residue 7% smaller cut one cycle's a hundredfold, and giving fragments that differ only in H their own sizes, in place of one, moved some onsets by over 200 K, in several functionals alike. Growth counts as the film's where it's near its composition, the precursor doesn't go on depositing with its residues, and no one foreign solid stays favoured, with over one atom a nm² of its foreign elements on the face, through all the doses (in unlimited growth, the precursor's) of the last cycle, or of most of the last ones where they swing. One usually is after some dose, so a real film may be impure. Growth doesn't count as self-limited where a longer dose of the precursor, or of a co-reactant with Al or Zn, was found to raise the deposit steeply, to several layers. All four functionals put every checked deposition from a halide, a carbonyl or RuO4 too far uphill, by about half of its enthalpy's mean size, so a lack of growth, or etching, may be false even where they agree. This model missed our pass mark against published processes (70% of each outcome right, and temperatures within 50 K, better than guessing their median and 75% in order). So did an earlier version, whose cases guided its changes. It ran at its own doses, on flat faces, and is fitted to no case, but wasn't built blind to any. Growth counted, self-limited or not, at any temperature that the paper tried, unless one foreign solid stayed favoured. The figures are rev-vdW-DF2's. Its new cases are too few for a pass. Of 6 processes that grew the metal, it grew it in 3, but all of those are just old cases with one more dose. In 6 that grew an oxide or a nitride, it grew no metal, but nothing else either. For 7 precursors, its temperatures of decomposition were a mean 219 K from the published ones (42% of the absolute temperature; +162 K with its sign), or 120 K (23%; +40 K) if their carbon can become graphite, against 85 K for guessing their median. Many of the published ones are only upper bounds, and one is disputed. On the old cases, which are no test of the changes, it grew the metal in 19 of the 24 that did (RPBE in 4, and rev-vdW-DF2 in 2 if every adsorbate crowds every other), and wrongly in 3 of the 11 that didn't. It was off by 78 K (16%; +58 K) in 18 lowest reported temperatures of growth, against 47 K for guessing, and by 267 K (50%; +255 K) in 8 of decomposition, or 126 K (24%; +37 K) with graphite, against 86 K. Temperatures outside 50 to 650 °C count as those ends, and without graphite 9 of the 15 precursors didn't decompose below 650 °C. Most of the processes that grew the metal burn the ligands of Ru, Rh or Ir, and none confirms the model's growth from a chloride, or of a silicide or an aluminide. The model also missed our pass mark on published processes for Co, Cu, Ni, Pt, W and four nitrides, with no silicide or aluminide among them. They were listed beforehand, but the model was then changed after runs on closely related cycles, and a few weren't calculated. In rev-vdW-DF2 it grew the metal in 13 of 15 that did (7 if every adsorbate crowds every other, and 4 in RPBE), though two of those were only a Cu precursor's own decomposition. The count stayed at 13 until more of nitrogen's steps were added, which made it 14, but that came after these results had been seen, so the gain is no test. It grew the metal in just 2 of 12 more that had been set aside as poorer tests. It grew a conducting nitride in 2 of 10 that did, and only from 450 °C. Of 28 that gave an oxide, another nitride or nothing, it wrongly grew the conductor in 11 (4 with that crowding), and nothing in 14. With O₂ or O₃ as the only co-reactant, all 12 processes of Co, Cu, Ni and W really gave oxides, but it gave the metal in 7. It was off by a mean 122 K (23% of the absolute temperature; +89 K with its sign) in 11 lowest reported temperatures of growth, most of all on the nitrides, against 79 K for guessing their median. In 11 temperatures of decomposition, many only bounds and none on Cu or Ni, it was off by 264 K (51%; +264 K), or 135 K (26%; +84 K) with graphite, against 66 K. Those figures count as 650 °C the 2 that didn't grow below that, and the 7 that didn't decompose (1 with graphite)."], "members": [{"member": "Cu(P(CH3)3)(acac)", "note": "No temperature can be given in RPBE. Perhaps lower in rev-vdW-DF2, r²SCAN+rVV10 and optB88-vdW. The precursor's carbon has no sink in the model's main runs, so any that stays shuts the face, and limits the growth by assumption. A lack of deposition by the precursor alone, or a window's upper end, is therefore no sign that it's stable. In the other limit, if its carbon can also become graphite with no barrier, which may be too easy, the precursor alone first goes on depositing at 50 °C in rev-vdW-DF2. Only bare C atoms and chains become graphite, so any other fragments can jam the face, and delay that by over 100 K.", "rev-vdW-DF2": 323.0, "r²SCAN+rVV10": 323.0, "optB88-vdW": 323.0}, {"member": "Cu(P(CH3)3)Cp", "note": "No temperature can be given in RPBE. With shared crowding, 698 K. As the precursor lands, a ligand already lets go of much of its hold on the metal, so its binding includes that, and its first barriers aren't those of the whole molecule. Whether a search finds such a form is partly chance, and can make similar precursors' binding differ by over 2 eV. The precursor's carbon has no sink in the model's main runs, so any that stays shuts the face, and limits the growth by assumption. A lack of deposition by the precursor alone, or a window's upper end, is therefore no sign that it's stable. In the other limit, if its carbon can also become graphite with no barrier, which may be too easy, the precursor alone first goes on depositing at 400 °C in rev-vdW-DF2. Only bare C atoms and chains become graphite, so any other fragments can jam the face, and delay that by over 100 K."}, {"member": "Cu(acac)2", "note": "No temperature can be given in RPBE. With shared crowding, 748 K. As the precursor lands, a ligand already lets go of much of its hold on the metal, so its binding includes that, and its first barriers aren't those of the whole molecule. Whether a search finds such a form is partly chance, and can make similar precursors' binding differ by over 2 eV. The precursor's carbon has no sink in the model's main runs, so any that stays shuts the face, and limits the growth by assumption. A lack of deposition by the precursor alone, or a window's upper end, is therefore no sign that it's stable. In the other limit, if its carbon can also become graphite with no barrier, which may be too easy, the precursor alone first goes on depositing at 450 °C in rev-vdW-DF2. Only bare C atoms and chains become graphite, so any other fragments can jam the face, and delay that by over 100 K.", "rev-vdW-DF2": 723.0, "r²SCAN+rVV10": 723.0, "optB88-vdW": 723.0}, {"member": "Cu(dmap)2", "note": "No temperature can be given in RPBE. Perhaps lower in rev-vdW-DF2, r²SCAN+rVV10 and optB88-vdW. Published ALD with this precursor runs at 80 to 175 °C, so any deposition by itself there, and the unlimited growth that follows from it, are probably false. As the precursor lands, a ligand already lets go of much of its hold on the metal, so its binding includes that, and its first barriers aren't those of the whole molecule. Whether a search finds such a form is partly chance, and can make similar precursors' binding differ by over 2 eV. The precursor's carbon has no sink in the model's main runs, so any that stays shuts the face, and limits the growth by assumption. A lack of deposition by the precursor alone, or a window's upper end, is therefore no sign that it's stable. In the other limit, if its carbon can also become graphite with no barrier, which may be too easy, the precursor alone first goes on depositing at 50 °C in rev-vdW-DF2. Only bare C atoms and chains become graphite, so any other fragments can jam the face, and delay that by over 100 K. Near or below the simulated amounts of N*, DFT's layers rebuild the face or react, so their saturation is unsure, and a real face may go on reacting.", "rev-vdW-DF2": 323.0, "r²SCAN+rVV10": 323.0, "optB88-vdW": 323.0}, {"member": "Cu(hfac)(cod)", "note": "No temperature can be given in RPBE. Perhaps lower in rev-vdW-DF2, r²SCAN+rVV10 and optB88-vdW. As the precursor lands, a ligand already lets go of much of its hold on the metal, so its binding includes that, and its first barriers aren't those of the whole molecule. Whether a search finds such a form is partly chance, and can make similar precursors' binding differ by over 2 eV. The precursor's carbon has no sink in the model's main runs, so any that stays shuts the face, and limits the growth by assumption. A lack of deposition by the precursor alone, or a window's upper end, is therefore no sign that it's stable. In the other limit, if its carbon can also become graphite with no barrier, which may be too easy, the precursor alone first goes on depositing at 50 °C in rev-vdW-DF2. Only bare C atoms and chains become graphite, so any other fragments can jam the face, and delay that by over 100 K.", "rev-vdW-DF2": 323.0, "r²SCAN+rVV10": 323.0, "optB88-vdW": 323.0}, {"member": "Cu(hfac)(vtms)", "note": "No temperature can be given in rev-vdW-DF2, r²SCAN+rVV10, optB88-vdW and RPBE. The precursor's carbon has no sink in the model's main runs, so any that stays shuts the face, and limits the growth by assumption. A lack of deposition by the precursor alone, or a window's upper end, is therefore no sign that it's stable. In the other limit, if its carbon can also become graphite with no barrier, which may be too easy, the precursor alone still stops up to 650 °C in rev-vdW-DF2. Other residues, or fragments that don't reach bare C, can still shut the face, so that is no sign of stability either."}, {"member": "Cu(hfac)2", "note": "No temperature can be given in rev-vdW-DF2, r²SCAN+rVV10, optB88-vdW and RPBE. As the precursor lands, a ligand already lets go of much of its hold on the metal, so its binding includes that, and its first barriers aren't those of the whole molecule. Whether a search finds such a form is partly chance, and can make similar precursors' binding differ by over 2 eV. The precursor's carbon has no sink in the model's main runs, so any that stays shuts the face, and limits the growth by assumption. A lack of deposition by the precursor alone, or a window's upper end, is therefore no sign that it's stable. In the other limit, if its carbon can also become graphite with no barrier, which may be too easy, the precursor alone still stops up to 650 °C in rev-vdW-DF2. Other residues, or fragments that don't reach bare C, can still shut the face, so that is no sign of stability either."}, {"member": "[Cu(Me-amd)]2", "note": "As the precursor lands, a ligand already lets go of much of its hold on the metal, so its binding includes that, and its first barriers aren't those of the whole molecule. Whether a search finds such a form is partly chance, and can make similar precursors' binding differ by over 2 eV. The precursor's carbon has no sink in the model's main runs, so any that stays shuts the face, and limits the growth by assumption. A lack of deposition by the precursor alone, or a window's upper end, is therefore no sign that it's stable. In the other limit, if its carbon can also become graphite with no barrier, which may be too easy, the precursor alone first goes on depositing at 125 °C in rev-vdW-DF2. Only bare C atoms and chains become graphite, so any other fragments can jam the face, and delay that by over 100 K. Near or below the simulated amounts of NH* and N*, DFT's layers rebuild the face or react, so their saturation is unsure, and a real face may go on reacting.", "rev-vdW-DF2": 398.0, "r²SCAN+rVV10": 348.0, "optB88-vdW": 398.0, "RPBE": 698.0}, {"member": "[Cu(iPr-amd)]2", "note": "No temperature can be given in RPBE. Perhaps lower in rev-vdW-DF2, r²SCAN+rVV10 and optB88-vdW. As the precursor lands, a ligand already lets go of much of its hold on the metal, so its binding includes that, and its first barriers aren't those of the whole molecule. Whether a search finds such a form is partly chance, and can make similar precursors' binding differ by over 2 eV. The precursor's carbon has no sink in the model's main runs, so any that stays shuts the face, and limits the growth by assumption. A lack of deposition by the precursor alone, or a window's upper end, is therefore no sign that it's stable. In the other limit, if its carbon can also become graphite with no barrier, which may be too easy, the precursor alone first goes on depositing at 50 °C in rev-vdW-DF2. Only bare C atoms and chains become graphite, so any other fragments can jam the face, and delay that by over 100 K. Near or below the simulated amounts of NH* and N*, DFT's layers rebuild the face or react, so their saturation is unsure, and a real face may go on reacting.", "rev-vdW-DF2": 323.0, "r²SCAN+rVV10": 323.0, "optB88-vdW": 323.0}]}, {"quantity": "the width of the film's window of self-limited growth up to 400 °C, in K (25 for each temperature in it)", "methods_and_checks": ["Our own mean-field simulations of thermal ALD on one face of the film, every 25 °C from 50 to 650 °C, with rate constants from plane-wave DFT: rev-vdW-DF2's structures and vibrations, and each functional's single points. Doses are 10 Pa of the precursor for 2 s and 100 Pa of each co-reactant for 10 s. optB88-vdW is close kin to rev-vdW-DF2, and RPBE has no dispersion, which can give a molecule a false barrier to landing. The model has only the film's own surface and buries free carbon only where a quantity says so, so it can miss the decomposition that ends a real window. It assumes that by-products never return, so that an uphill cycle can run, that a dose of Si or B limits itself, and that just one layer of a compound film can react in a cycle, and mixes freely. It also assumes that H and a co-reactant's own species don't crowd the precursor's, though in DFT's layers they do. Many windows rest on that, so a note gives rev-vdW-DF2's value with shared crowding where it differs. Each cycle has its own list of steps, whose choice can change a carbon-bearing precursor's growth hundreds of times, and decide whether there is any. A full layer can jam, since a step's products need their whole size in it, which can give a false lack of growth. Growth can be very sensitive to those sizes: making one residue 7% smaller cut one cycle's a hundredfold, and giving fragments that differ only in H their own sizes, in place of one, moved some onsets by over 200 K, in several functionals alike. Growth counts as the film's where it's near its composition, the precursor doesn't go on depositing with its residues, and no one foreign solid stays favoured, with over one atom a nm² of its foreign elements on the face, through all the doses (in unlimited growth, the precursor's) of the last cycle, or of most of the last ones where they swing. One usually is after some dose, so a real film may be impure. Growth doesn't count as self-limited where a longer dose of the precursor, or of a co-reactant with Al or Zn, was found to raise the deposit steeply, to several layers. All four functionals put every checked deposition from a halide, a carbonyl or RuO4 too far uphill, by about half of its enthalpy's mean size, so a lack of growth, or etching, may be false even where they agree. This model missed our pass mark against published processes (70% of each outcome right, and temperatures within 50 K, better than guessing their median and 75% in order). So did an earlier version, whose cases guided its changes. It ran at its own doses, on flat faces, and is fitted to no case, but wasn't built blind to any. Growth counted, self-limited or not, at any temperature that the paper tried, unless one foreign solid stayed favoured. The figures are rev-vdW-DF2's. Its new cases are too few for a pass. Of 6 processes that grew the metal, it grew it in 3, but all of those are just old cases with one more dose. In 6 that grew an oxide or a nitride, it grew no metal, but nothing else either. For 7 precursors, its temperatures of decomposition were a mean 219 K from the published ones (42% of the absolute temperature; +162 K with its sign), or 120 K (23%; +40 K) if their carbon can become graphite, against 85 K for guessing their median. Many of the published ones are only upper bounds, and one is disputed. On the old cases, which are no test of the changes, it grew the metal in 19 of the 24 that did (RPBE in 4, and rev-vdW-DF2 in 2 if every adsorbate crowds every other), and wrongly in 3 of the 11 that didn't. It was off by 78 K (16%; +58 K) in 18 lowest reported temperatures of growth, against 47 K for guessing, and by 267 K (50%; +255 K) in 8 of decomposition, or 126 K (24%; +37 K) with graphite, against 86 K. Temperatures outside 50 to 650 °C count as those ends, and without graphite 9 of the 15 precursors didn't decompose below 650 °C. Most of the processes that grew the metal burn the ligands of Ru, Rh or Ir, and none confirms the model's growth from a chloride, or of a silicide or an aluminide. The model also missed our pass mark on published processes for Co, Cu, Ni, Pt, W and four nitrides, with no silicide or aluminide among them. They were listed beforehand, but the model was then changed after runs on closely related cycles, and a few weren't calculated. In rev-vdW-DF2 it grew the metal in 13 of 15 that did (7 if every adsorbate crowds every other, and 4 in RPBE), though two of those were only a Cu precursor's own decomposition. The count stayed at 13 until more of nitrogen's steps were added, which made it 14, but that came after these results had been seen, so the gain is no test. It grew the metal in just 2 of 12 more that had been set aside as poorer tests. It grew a conducting nitride in 2 of 10 that did, and only from 450 °C. Of 28 that gave an oxide, another nitride or nothing, it wrongly grew the conductor in 11 (4 with that crowding), and nothing in 14. With O₂ or O₃ as the only co-reactant, all 12 processes of Co, Cu, Ni and W really gave oxides, but it gave the metal in 7. It was off by a mean 122 K (23% of the absolute temperature; +89 K with its sign) in 11 lowest reported temperatures of growth, most of all on the nitrides, against 79 K for guessing their median. In 11 temperatures of decomposition, many only bounds and none on Cu or Ni, it was off by 264 K (51%; +264 K), or 135 K (26%; +84 K) with graphite, against 66 K. Those figures count as 650 °C the 2 that didn't grow below that, and the 7 that didn't decompose (1 with graphite)."], "members": [{"member": "Cu(P(CH3)3)(acac)", "note": "With shared crowding, 25 K. The precursor's carbon has no sink in the model's main runs, so any that stays shuts the face, and limits the growth by assumption. A lack of deposition by the precursor alone, or a window's upper end, is therefore no sign that it's stable. In the other limit, if its carbon can also become graphite with no barrier, which may be too easy, the precursor alone first goes on depositing at 50 °C in rev-vdW-DF2. Only bare C atoms and chains become graphite, so any other fragments can jam the face, and delay that by over 100 K. Growth counts as self-limited at 275 and 450 to 625 °C in rev-vdW-DF2; 200, 325 and 375 to 650 °C in r²SCAN+rVV10; 250 and 500 to 600 °C in optB88-vdW, though it's unlimited at a lower temperature. Only thresholds tell the two apart, so it may still rise in step with the dose. At 325 °C in r²SCAN+rVV10 the cycles don't settle, but swing, and their mean is given. Such swings need the model's uniform layer, and may not be real. Near or below the simulated amounts of NH* and N*, DFT's layers rebuild the face or react, so their saturation is unsure, and a real face may go on reacting.", "rev-vdW-DF2": 0.0, "r²SCAN+rVV10": 0.0, "optB88-vdW": 25.0, "RPBE": 0.0}, {"member": "Cu(P(CH3)3)Cp", "note": "With shared crowding, 75 K. As the precursor lands, a ligand already lets go of much of its hold on the metal, so its binding includes that, and its first barriers aren't those of the whole molecule. Whether a search finds such a form is partly chance, and can make similar precursors' binding differ by over 2 eV. The precursor's carbon has no sink in the model's main runs, so any that stays shuts the face, and limits the growth by assumption. A lack of deposition by the precursor alone, or a window's upper end, is therefore no sign that it's stable. In the other limit, if its carbon can also become graphite with no barrier, which may be too easy, the precursor alone first goes on depositing at 400 °C in rev-vdW-DF2. Only bare C atoms and chains become graphite, so any other fragments can jam the face, and delay that by over 100 K. Near or below the simulated amounts of N*, DFT's layers rebuild the face or react, so their saturation is unsure, and a real face may go on reacting.", "rev-vdW-DF2": 0.0, "r²SCAN+rVV10": 25.0, "RPBE": 0.0}, {"member": "Cu(acac)2", "note": "With shared crowding, 100 K. At 325 °C rev-vdW-DF2 favours solid C after (CH3)2NNH2, by 0.78 eV an atom. The model keeps such atoms on top, for another dose to remove, so a real film may be less pure, or that solid. As the precursor lands, a ligand already lets go of much of its hold on the metal, so its binding includes that, and its first barriers aren't those of the whole molecule. Whether a search finds such a form is partly chance, and can make similar precursors' binding differ by over 2 eV. The precursor's carbon has no sink in the model's main runs, so any that stays shuts the face, and limits the growth by assumption. A lack of deposition by the precursor alone, or a window's upper end, is therefore no sign that it's stable. In the other limit, if its carbon can also become graphite with no barrier, which may be too easy, the precursor alone first goes on depositing at 450 °C in rev-vdW-DF2. Only bare C atoms and chains become graphite, so any other fragments can jam the face, and delay that by over 100 K. At 325 °C in r²SCAN+rVV10; 275 °C in optB88-vdW the cycles don't settle, but swing, and their mean is given. Such swings need the model's uniform layer, and may not be real. Near or below the simulated amounts of NH* and N*, DFT's layers rebuild the face or react, so their saturation is unsure, and a real face may go on reacting.", "rev-vdW-DF2": 50.0, "r²SCAN+rVV10": 0.0, "RPBE": 0.0}, {"member": "Cu(dmap)2", "note": "Published ALD with this precursor runs at 80 to 175 °C, so any deposition by itself there, and the unlimited growth that follows from it, are probably false. As the precursor lands, a ligand already lets go of much of its hold on the metal, so its binding includes that, and its first barriers aren't those of the whole molecule. Whether a search finds such a form is partly chance, and can make similar precursors' binding differ by over 2 eV. The precursor's carbon has no sink in the model's main runs, so any that stays shuts the face, and limits the growth by assumption. A lack of deposition by the precursor alone, or a window's upper end, is therefore no sign that it's stable. In the other limit, if its carbon can also become graphite with no barrier, which may be too easy, the precursor alone first goes on depositing at 50 °C in rev-vdW-DF2. Only bare C atoms and chains become graphite, so any other fragments can jam the face, and delay that by over 100 K. Near or below the simulated amounts of N*, DFT's layers rebuild the face or react, so their saturation is unsure, and a real face may go on reacting.", "rev-vdW-DF2": 0.0, "r²SCAN+rVV10": 0.0, "optB88-vdW": 0.0, "RPBE": 0.0}, {"member": "Cu(hfac)(cod)", "note": "As the precursor lands, a ligand already lets go of much of its hold on the metal, so its binding includes that, and its first barriers aren't those of the whole molecule. Whether a search finds such a form is partly chance, and can make similar precursors' binding differ by over 2 eV. The precursor's carbon has no sink in the model's main runs, so any that stays shuts the face, and limits the growth by assumption. A lack of deposition by the precursor alone, or a window's upper end, is therefore no sign that it's stable. In the other limit, if its carbon can also become graphite with no barrier, which may be too easy, the precursor alone first goes on depositing at 50 °C in rev-vdW-DF2. Only bare C atoms and chains become graphite, so any other fragments can jam the face, and delay that by over 100 K. Growth counts as self-limited at 175 to 275 and 375 to 650 °C in rev-vdW-DF2; 150 to 200 and 400 to 650 °C in r²SCAN+rVV10; 350 to 650 °C in optB88-vdW, though it's unlimited at a lower temperature. Only thresholds tell the two apart, so it may still rise in step with the dose. Near or below the simulated amounts of NH* and N*, DFT's layers rebuild the face or react, so their saturation is unsure, and a real face may go on reacting.", "rev-vdW-DF2": 0.0, "r²SCAN+rVV10": 0.0, "RPBE": 0.0}, {"member": "Cu(hfac)(vtms)", "note": "The precursor's carbon has no sink in the model's main runs, so any that stays shuts the face, and limits the growth by assumption. A lack of deposition by the precursor alone, or a window's upper end, is therefore no sign that it's stable. In the other limit, if its carbon can also become graphite with no barrier, which may be too easy, the precursor alone still stops up to 650 °C in rev-vdW-DF2. Other residues, or fragments that don't reach bare C, can still shut the face, so that is no sign of stability either. Near or below the simulated amounts of NH* and N*, DFT's layers rebuild the face or react, so their saturation is unsure, and a real face may go on reacting.", "rev-vdW-DF2": 0.0, "r²SCAN+rVV10": 0.0, "RPBE": 0.0}, {"member": "Cu(hfac)2", "note": "As the precursor lands, a ligand already lets go of much of its hold on the metal, so its binding includes that, and its first barriers aren't those of the whole molecule. Whether a search finds such a form is partly chance, and can make similar precursors' binding differ by over 2 eV. The precursor's carbon has no sink in the model's main runs, so any that stays shuts the face, and limits the growth by assumption. A lack of deposition by the precursor alone, or a window's upper end, is therefore no sign that it's stable. In the other limit, if its carbon can also become graphite with no barrier, which may be too easy, the precursor alone still stops up to 650 °C in rev-vdW-DF2. Other residues, or fragments that don't reach bare C, can still shut the face, so that is no sign of stability either. At 200 to 250 °C in r²SCAN+rVV10 the cycles don't settle, but swing, and their mean is given. Such swings need the model's uniform layer, and may not be real. Near or below the simulated amounts of NH* and N*, DFT's layers rebuild the face or react, so their saturation is unsure, and a real face may go on reacting.", "rev-vdW-DF2": 0.0, "r²SCAN+rVV10": 0.0, "RPBE": 0.0}, {"member": "[Cu(Me-amd)]2", "note": "As the precursor lands, a ligand already lets go of much of its hold on the metal, so its binding includes that, and its first barriers aren't those of the whole molecule. Whether a search finds such a form is partly chance, and can make similar precursors' binding differ by over 2 eV. The precursor's carbon has no sink in the model's main runs, so any that stays shuts the face, and limits the growth by assumption. A lack of deposition by the precursor alone, or a window's upper end, is therefore no sign that it's stable. In the other limit, if its carbon can also become graphite with no barrier, which may be too easy, the precursor alone first goes on depositing at 125 °C in rev-vdW-DF2. Only bare C atoms and chains become graphite, so any other fragments can jam the face, and delay that by over 100 K. Growth counts as self-limited at 100 °C in rev-vdW-DF2; 125 °C in optB88-vdW, though it's unlimited at a lower temperature. Only thresholds tell the two apart, so it may still rise in step with the dose. Near or below the simulated amounts of NH* and N*, DFT's layers rebuild the face or react, so their saturation is unsure, and a real face may go on reacting.", "rev-vdW-DF2": 0.0, "r²SCAN+rVV10": 0.0, "optB88-vdW": 0.0, "RPBE": 0.0}, {"member": "[Cu(iPr-amd)]2", "note": "As the precursor lands, a ligand already lets go of much of its hold on the metal, so its binding includes that, and its first barriers aren't those of the whole molecule. Whether a search finds such a form is partly chance, and can make similar precursors' binding differ by over 2 eV. The precursor's carbon has no sink in the model's main runs, so any that stays shuts the face, and limits the growth by assumption. A lack of deposition by the precursor alone, or a window's upper end, is therefore no sign that it's stable. In the other limit, if its carbon can also become graphite with no barrier, which may be too easy, the precursor alone first goes on depositing at 50 °C in rev-vdW-DF2. Only bare C atoms and chains become graphite, so any other fragments can jam the face, and delay that by over 100 K. Growth counts as self-limited at 100 °C in rev-vdW-DF2, though it's unlimited at a lower temperature. Only thresholds tell the two apart, so it may still rise in step with the dose. Near or below the simulated amounts of NH* and N*, DFT's layers rebuild the face or react, so their saturation is unsure, and a real face may go on reacting.", "rev-vdW-DF2": 0.0, "r²SCAN+rVV10": 0.0, "optB88-vdW": 0.0, "RPBE": 0.0}, {"member": "[CuCl]3", "note": "For this halide the functionals may err downhill. rev-vdW-DF2's enthalpy of 1/4 [CuCl]4(g) → Cu(s) + 1/2 Cl2(g) at 25 °C is 0.72 eV, 28% under ωB97M-V's 1.00 (which uses the metal's measured sublimation), and optB88-vdW's is near it. So their growth, above all by the precursor alone, may be false or begin too cold. In rev-vdW-DF2 CuCl's dose is over 10,000 times its vapour pressure at 50 °C, so it would probably just condense there. The model doesn't let it, so any growth there may be false.", "rev-vdW-DF2": 0.0, "RPBE": 0.0}, {"member": "[CuI]3", "note": "For this halide the functionals may err downhill. rev-vdW-DF2's enthalpy of 1/4 [CuI]4(g) → Cu(s) + 1/2 I2(g) at 25 °C is 0.16 eV, 62% under ωB97M-V's 0.42 (which uses the metal's measured sublimation), and optB88-vdW's is near it. So their growth, above all by the precursor alone, may be false or begin too cold. In rev-vdW-DF2 CuI's dose is over 10,000 times its vapour pressure at 50 to 175 °C, so it would probably just condense there. The model doesn't let it, so any growth there may be false.", "rev-vdW-DF2": 0.0, "r²SCAN+rVV10": 0.0, "optB88-vdW": 0.0, "RPBE": 0.0}]}]}